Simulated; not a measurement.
{"reaction": "PtCl2(CO) + SiH4 → PtH(SiH3)Cl2(CO)", "what": "Oxidative addition in the gas: the metal inserts into the Si–H bond of SiH4.", "about": "One reaction of two uncharged molecules in the gas. The first is a precursor for atomic layer or chemical vapour deposition, a fragment of one or the product of its earlier exchanges, and the other a co-reactant, etchant, by-product or radical that it may meet. Such reactions run where doses overlap, and are only analogues of those on a surface. The reaction was listed by rule, so the same pair may react faster in another way, and its molecules may never have been made. Each is taken as a monomer, though some, such as BH3 and many of Al's, dimerise. Formulas show which atoms are joined, and no multiple bonds.", "method": {"program": "PySCF 2.15.1, in Gaussian basis sets with density fitting. Elements beyond Kr have scalar-relativistic core potentials, and lighter ones no relativity.", "search": "The learned potential OrbMol-v2 searched each molecule's shapes, conformers and spins. It sought the path from random guesses with the bonds half made, and by drawing the free molecules together, and followed each saddle down on both sides. Isomers of one complex are taken to interconvert freely.", "structures": "The lowest few forms of each molecule and the lowest path's saddles were relaxed in ωB97X-D3(BJ), in def2-TZVP with def2-SVP on C and H. So were that path's intermediates, and the reactants' complex and the deepest one where the potential binds them by over 34 kJ/mol, in one whole spin. That functional also gave the harmonic vibrations (by finite differences), the dipoles, the Mayer bond orders and the Hirshfeld charges, whose free atoms are spherical, spin-restricted Hartree–Fock ones.", "energies": "Single points on those structures in def2-TZVPD, with no counterpoise correction. ωB97M-V is the main method, and each molecule has the spin that is lowest in it. Open shells are unrestricted, and so is a singlet saddle, pair's complex or molecule with a partly filled d shell, where ωB97X-D3(BJ) finds that lower. Those states were tested for stability only in that functional, from which the others start. The d⁰ molecules of Cr, Ru and Os were tested too, unless a doubt says otherwise, but are taken as open shells only where all four functionals prefer that by 8 kJ/mol or more, since exact exchange favours it. Other singlet molecules are restricted and untested. r²SCAN has no exact exchange, and usually puts barriers too low. Spin–orbit coupling is left out, but for the levels of free O, OH and halogen atoms, which are from separate first-order PBE0 runs in our DFT code.", "CCSD(T)": "On restricted Hartree–Fock orbitals with a frozen core, in def2-TZVPP, plus MP2's change on going to def2-QZVPP. It isn't extrapolated to a complete basis. Transition metals' outer s and p shells, and the d shells of Ga to Br and In to I, are correlated in these valence bases with no counterpoise correction, which overbinds their saddles and complexes (by up to 26 kJ/mol, or 39%, in a few tests in MP2).", "thermal_terms": "Ideal gases at 1 bar, of rigid rotors with unscaled harmonic vibrations, each in one conformer. The entropy of modes under about 100 cm⁻¹ is damped by Grimme's formula. All the methods share these terms.", "rates": "Transition-state theory from the free reactants over each saddle, with Eckart's tunnelling. That is in series with their meeting, as hard spheres 5 Å across, and with the products' parting, by detailed balance with such a meeting (or for a single product, with its falling apart at kT/h). They're forward rates, in the limit of high pressure, with any complex in a steady state. An error of 10 kJ/mol changes one eightfold at 300 °C. The shared entropies' error can be tenfold too, and isn't in the spread."}, "known_errors": ["Against measurements on small molecules, ωB97M-V missed three of our five marks. Its reaction enthalpies are off by 7 kJ/mol on average (8%) in 27 cases with no transition metal, which passed, and by 20 (24%) in 14 with one, which missed. Its 16 rates of abstraction are off threefold on average, which passed. Its 12 other rates are off twentyfold, and their changes between like cases by 106%, which missed. The worst are its only two of transition metals: Ti(NMe2)4 with NH3 is ten million times too slow, for no known reason, and Fe(CO)4 with H2, which changes spin, 20,000 times too fast. Its 20 activation energies are off by 7 kJ/mol (42%), which missed. In that order CCSD(T), which lacks that Ti case, is off by 6%, 16%, elevenfold, eightfold and 21%. Four more cases have no calculated rate. Nearly all the rates are of silanes and germanes, and none is of Mo, W, Ru, Rh or Ir, nor of an exchange between centres, a silylation, an addition to an oxo or a transfer of O.", "In 47 random cases with a rate, most of them small, a separate search from other random starts gave one over ten times higher in 1 (2%), by 300,000 times, and over ten times lower in 2.", "DFT refines only the potential's lowest saddle for a stage, unless that fails. "], "molecules": {"PtCl2(CO)": {"spin": "singlet", "charges_e": ["Pt +0.41"], "dipole_D": 1.05, "symmetry_number": 2}, "SiH4": {"spin": "singlet", "reacting_bonds": ["Si–H 1.48 Å, order 0.96"], "charges_e": ["Si +0.29"], "dipole_D": 0.0, "symmetry_number": 12}, "PtH(SiH3)Cl2(CO)": {"spin": "singlet", "reacting_bonds": ["Pt–Si 2.38 Å, order 0.70", "Pt–H 1.59 Å, order 0.61"], "charges_e": ["Pt +0.34"], "dipole_D": 5.43, "symmetry_number": 1}}, "the_parted_bond_in_the_product": "Si–H 1.91 Å, order 0.30", "reaction_enthalpy_at_298_K_kJ_mol": {"ωB97M-V": -124.5, "PW6B95-D3(BJ)": -118.5, "PBE0-D3(BJ)": -128.3, "r²SCAN-D4": -129.4, "CCSD(T)": -130.9, "range": "12.4 kJ/mol, 10% of their mean size", "signs": "agree"}, "of_which_zero_point_kJ_mol": 10.3, "reaction_entropy_at_298_K_J_mol_K": -140.2, "ωB97M-V_reaction_free_energy_at_1_bar_kJ_mol": {"100 °C": -71.9, "200 °C": -57.7, "300 °C": -43.6, "400 °C": -29.8}, "paths": [{"whole_spin": "singlet", "tries": 64, "path": "The lowest found. A lower one may exist.", "stages": [{"no_barrier": "On the potential the free reactants can fall together into an intermediate with both the old and the new bonds with no barrier. ωB97X-D3(BJ) single points at 23 places on that approach, from +1 to -125 kJ/mol over those molecules in their lowest spins, show none over 4 kJ/mol, though one between two of them wouldn't show, and that functional and basis tend to bind more than ωB97M-V does."}, {"saddle_between": "an intermediate with both the old and the new bonds and the product, by descents in DFT", "imaginary_mode_cm-1": "20i", "enthalpy_over_the_free_reactants_at_298_K_kJ_mol": {"ωB97M-V": -102.7, "PW6B95-D3(BJ)": -90.4, "PBE0-D3(BJ)": -94.4, "r²SCAN-D4": -88.5, "CCSD(T)": -100.8, "range": "14.2 kJ/mol, 15% of their mean size", "signs": "agree"}, "of_which_zero_point_kJ_mol": 7.5, "entropy_at_298_K_J_mol_K": -142.5, "parting": ["Si–H 2.05 Å, order 0.21"], "forming": ["Pt–Si 2.34 Å, order 0.84", "Pt–H 1.58 Å, order 0.67"], "charge_on_the_first_reactants_atoms_e": -0.07, "structure_Å": "Pt 0.00 0.00 0.00; C -1.04 1.51 -0.92; O -1.55 2.36 -1.45; Cl -0.52 -1.44 -1.70; Cl 0.49 1.36 1.78; Si 2.32 -0.16 -0.23; H 3.04 -0.28 1.05; H 2.63 -1.30 -1.12; H 2.63 1.13 -0.89; H 0.79 -1.17 0.69"}], "lowest_complexes_found": [{"what": "an intermediate with both the old and the new bonds", "enthalpy_over_the_free_reactants_at_298_K_kJ_mol": {"ωB97M-V": -99.2, "PW6B95-D3(BJ)": -89.1, "PBE0-D3(BJ)": -93.6, "r²SCAN-D4": -84.8, "range": "14.4 kJ/mol, 16% of their mean size", "signs": "agree"}, "entropy_at_298_K_J_mol_K": -129.6, "parting": ["Si–H 1.72 Å, order 0.40"], "forming": ["Pt–Si 2.46 Å, order 0.59", "Pt–H 1.63 Å, order 0.49"], "charge_on_the_first_reactants_atoms_e": -0.12}]}], "rates": {"°C": [100, 200, 300, 400], "log10_rate_constant_cm3_per_molecule_and_s": {"ωB97M-V": [-9.4, -9.3, -9.3, -9.3], "PW6B95-D3(BJ)": [-9.4, -9.3, -9.3, -9.3], "PBE0-D3(BJ)": [-9.4, -9.3, -9.3, -9.3], "r²SCAN-D4": [-9.4, -9.3, -9.3, -9.3], "CCSD(T)": [-9.4, -9.3, -9.3, -9.3], "range": [0.0, 0.0, 0.0, 0.0]}, "ωB97M-V_log10_chance_per_collision": [0.0, 0.0, 0.0, 0.0], "ωB97M-V_limited_at_300_°C_by": "the reactants' meeting, so this is only a ceiling, and the need to line up can make the real rate far lower", "ωB97M-V_tunnelling_factor_at_the_highest_saddle": [1.0, 1.0, 1.0, 1.0]}, "doubts": ["A single product has to lose its energy in collisions, so at a reactor's low pressure the rate can be far lower, or the product may fall apart in another way.", "Some of these results are doubtful; see the notes after them."], "notes_on_the_results": {"doubts": ["In ωB97X-D3(BJ) PtH(SiH3)Cl2(CO) has a singlet form at least 54 kJ/mol lower, in which a new Cl–Si bond has formed and a ligand has left the Pt, so it may not last.", "On the potential the singlet saddle's descent towards the products stops in a strained form, about 28 kJ/mol over them. The way between the two wasn't sought, so the barrier may be higher.", "Its highest saddle lies below the free reactants in electronic energy, where transition-state theory overstates the rate.", "In the product the parted bond is only 0.43 Å longer than it was, so some of it remains, as a bridge or as in a σ complex."]}, "run_times": ["search over shapes, conformers and spins, with the learned potential OrbMol-v2, 3 runs (5 to 10 atoms): 13 to 37 s each on 4 vCPUs (AMD EPYC, Intel Xeon).", "ωB97X-D3(BJ) relaxations and vibrations, and single points in four functionals, in PySCF (5 atoms): 673 s on 16 vCPUs (AMD EPYC).", "ωB97X-D3(BJ) relaxations and vibrations, and single points in four functionals, in PySCF (5 atoms): 24 s on 4 vCPUs (AMD EPYC).", "ωB97X-D3(BJ) relaxations and vibrations, and single points in four functionals, in PySCF (10 atoms): 1,079 s on 8 vCPUs (AMD EPYC).", "search for a reaction's path, with the learned potential OrbMol-v2 (10 atoms): 264 s on 16 vCPUs (AMD EPYC).", "ωB97X-D3(BJ) single points along a path, in PySCF (10 atoms): 400 s on 8 vCPUs (AMD EPYC).", "ωB97X-D3(BJ) saddle search and vibrations, and single points in four functionals, in PySCF (10 atoms): 1,078 s on 8 vCPUs (AMD EPYC).", "ωB97X-D3(BJ) relaxation of a complex, its vibrations, and single points in four functionals, in PySCF (10 atoms): 435 s on 8 vCPUs (AMD EPYC).", "CCSD(T) in a triple-zeta basis, and MP2 in that and a quadruple-zeta one, in PySCF, 2 runs (10 atoms): 1,187 to 1,330 s each on 16 vCPUs (AMD EPYC).", "CCSD(T) in a triple-zeta basis, and MP2 in that and a quadruple-zeta one, in PySCF (5 atoms): 563 s on 8 vCPUs (AMD EPYC).", "CCSD(T) in a triple-zeta basis, and MP2 in that and a quadruple-zeta one, in PySCF (5 atoms): 38 s on 4 vCPUs (AMD EPYC)."]}